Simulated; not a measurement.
{"property": "binding of a point defect to a dislocation", "host": "W", "host_structure": "bcc", "dislocation": "1/2⟨111⟩ screw dislocation", "burgers_vector": "1/2⟨111⟩, 2.73 Å long", "line": "⟨111⟩", "defect": "Ir in place of W", "series": ["Substitutes for W, and its vacancy, at the 1/2⟨111⟩ screw dislocation in W, by defect", "Ir in place of W at the dislocations of W, by dislocation", "Substitutional Ir at the 1/2⟨111⟩ screw dislocation in bcc elements, by host"], "definition": "The defect's energy in the perfect crystal less that at its best place found at the core, each over the same cell without it, so that a positive value means attraction. The defect is defined by the atoms added and removed, and may take any shape.", "cell": "A periodic cell of 693 atoms, 8.2 Å long along the line, has two straight dislocations of opposite sign. Each lies 24 Å from the nearest other, and the cell was strained to cancel its mean normal stresses across the line, which leaves shear stresses of up to 0.2 GPa. One dislocation takes the defect.", "method": "Plane-wave PAW DFT in our DFT code, at 0 K, with no vibrations or spin–orbit coupling. Every run has a cutoff of 330 eV (the middle of its fade, and below the program's default for many elements), with our DFT code's larger frozen core for W, and Gaussian smearing of 0.25 eV. PBEsol relaxed the structures, at its own lattice. The values in r²SCAN and RPBE are single points on those, scaled to each one's own volume. Each supercell's energy follows our DFT code's search for lower electronic states, magnetic ones included. The reference is a perfect supercell of 216 atoms with the same length along the line. Forces are under 0.02 eV/Å, with the atoms over 11 Å across the line from the defect held, on a 1×1×2 k-mesh that is shifted by a quarter step. Half-shifted meshes of 2×2×8 and 3×3×8 in the two cells, run from the same moments with no new search, change PBEsol's binding by -0.11 eV, which is added to each method's value. They also decide between places within 0.08 eV.", "search": "At the core the learned potential PET-MAD made 22 relaxations, from unlike sites and from random leaps. DFT relaxed 5 structures: the lowest of those and some sites picked for their strain or bonding. The perfect crystal was searched likewise, with 1 in DFT.", "known_errors": "This kind of calculation narrowly missed its check against measurements. r²SCAN gave 9 of 13 bindings within a factor of 1.5 (median error 18%), while H in Al, N in Fe, O in Ta and Ag in Al were 36 to 70% too weak. Differences between like cases had 13 of 16 signs right, but a median error of 53%, where 50% was allowed. That covers only the hosts Al, Fe, Ni, Cu, Ag, Ta and W. In a test with embedded-atom potentials, this cell bound a vacancy 0% more strongly in W and 6% more strongly in Fe than a cell over twice as wide. In 5 DFT repeats, a line at least half as long again changed the binding by 0.015 eV (3%) on average. In 11 random cases, a search twice as wide and from another seed changed none by over 0.03 eV (3%). On nine bindings in Al, Cu, Mo and W, eight of them in smaller cells, r²SCAN in VASP differed by 0.012 eV (2%) on average, and by at most 0.035 eV (9%). On 27 in Al, Nb and Ta it differed by 0.029 eV (4%) on average, and most for Fe, whose moments differed too: by 0.12 eV (14%) in Ta, and by 0.23 eV in Nb, where our DFT code found no binding. In 58 tests of r²SCAN, PBEsol and RPBE on small cells, these settings gave forces within 0.5% of those at 600 eV with the default cores.", "binding_energy_eV": {"PBEsol": 1.11, "r²SCAN": 1.08, "RPBE": 1.05}, "agreement": "All find attraction. They span 0.06 eV, or 6% of their mean size.", "by_place": {"about": "PBEsol's binding at each unlike place that it relaxed, on the relaxations' mesh, plus the finer meshes' change of the best place's binding. So the other rows can be 0.1 eV off.", "columns": ["x from the core's middle (Å)", "y", "the clean site's volume (% over the crystal's)", "nearest atoms", "binding (eV)"], "rows": [[0.0, 1.5, 3.4, "12 W at 2.67–3.31 Å", 1.11], [2.8, 1.5, 1.4, "12 W at 2.61–3.07 Å", 0.73], [-14.2, -9.7, 0.1, "14 W at 2.75–3.15 Å", -0.04], [-12.9, -12.0, 0.1, "14 W at 2.75–3.13 Å", -0.04, "between the dislocations"]]}, "structures_in_PBEsol": {"about": "Of the main states. Atoms are given in Å from the guest, with z along the line, and at the core y normal to {110}. The crystal's nearest neighbours are 2.73 Å apart. A Löwdin charge depends on its basis, and suits only a comparison of the two places.", "clean_core": {"atoms_unlike_the_crystal's_by_common_neighbour_analysis_in_2.73_ang_of_line": {"other": 3}}, "at_the_core": {"ang_from_the_core's_middle": 1.5, "clean_site's_Voronoi_volume_percent_over_the_crystal's": 3.4, "nearest_atoms": "12 W at 2.67–3.31 Å", "ang_off_its_site": 0.09, "host_atoms_that_moved_over_0.3_bonds": 0, "Lowdin_charge_e": 0.26, "moment_added_to_the_cell_muB": 0.0, "atoms": ["Ir 0.00 0.00 0.00", "W -2.63 -0.08 -0.43", "W 2.66 -0.09 0.29", "W -1.32 2.14 1.07", "W 0.05 -0.09 -2.74", "W -0.03 -0.07 2.74", "W 1.32 -2.29 0.84", "W 1.35 2.12 -1.18", "W -1.28 -2.29 -0.94", "W 1.31 2.13 1.57", "W -1.28 2.13 -1.67", "W -1.30 -2.35 1.80", "W 1.35 -2.35 -1.91", "W -2.66 -0.09 2.30", "W 2.71 -0.10 -2.44", "W 2.65 -0.08 3.05"]}, "in_the_perfect_crystal": {"nearest_atoms": "14 W at 2.75–3.12 Å", "ang_off_its_site": 0.0, "host_atoms_that_moved_over_0.3_bonds": 0, "Lowdin_charge_e": 0.31, "moment_added_to_the_cell_muB": 0.0, "atoms": ["Ir 0.00 0.00 0.00", "W 0.00 0.01 -2.75", "W 0.00 0.00 2.75", "W -1.30 -2.25 0.92", "W -2.60 0.00 -0.92", "W 1.30 -2.25 -0.92", "W 2.60 0.00 0.92", "W 1.30 2.25 -0.92", "W -1.30 2.26 0.92", "W 1.27 -2.20 1.80", "W -1.27 -2.20 -1.80", "W -1.27 2.21 -1.80", "W 2.55 0.00 -1.80", "W -2.55 0.00 1.80", "W 1.27 2.21 1.80"]}}, "run_times": ["PBEsol relaxation of the host alone in the dipole's cell, with a search for lower electronic states, in our DFT code (693 atoms): 180 s on one H200.", "a search of a defect's sites and shapes, with the learned potential PET-MAD, 2 runs (216 to 693 atoms): 47 to 71 s each on 16 vCPUs (Intel Xeon).", "PBEsol relaxation of the defect in the dipole's cell, with a search for lower electronic states, in our DFT code, 5 runs (693 atoms): 161 to 174 s each on one H100.", "PBEsol single point of the host alone in the dipole's cell, on a finer mesh, in our DFT code (693 atoms): 131 s on one H100.", "PBEsol single point of the defect in the dipole's cell, on a finer mesh, in our DFT code (693 atoms): 127 s on one H100.", "r²SCAN single point of the defect in the dipole's cell, with a search for lower electronic states, in our DFT code (693 atoms): 263 s on one H100.", "r²SCAN single point of the host alone in the dipole's cell, with a search for lower electronic states, in our DFT code (693 atoms): 254 s on one H200.", "RPBE single point of the defect in the dipole's cell, with a search for lower electronic states, in our DFT code (693 atoms): 142 s on one H100.", "RPBE single point of the host alone in the dipole's cell, with a search for lower electronic states, in our DFT code (693 atoms): 140 s on one H200.", "PBEsol relaxation of the host alone in the perfect supercell, with a search for lower electronic states, in our DFT code (216 atoms): 1,036 s on 8 vCPUs (AMD EPYC).", "PBEsol relaxation of the defect in the perfect supercell, with a search for lower electronic states, in our DFT code (216 atoms): 764 s on 8 vCPUs (AMD EPYC).", "PBEsol single point of the host alone in the perfect supercell, on a finer mesh, in our DFT code (216 atoms): 25 s on one H200.", "PBEsol single point of the defect in the perfect supercell, on a finer mesh, in our DFT code (216 atoms): 24 s on one H100.", "r²SCAN single point of the defect in the perfect supercell, with a search for lower electronic states, in our DFT code (216 atoms): 1,619 s on 8 vCPUs (AMD EPYC).", "r²SCAN single point of the host alone in the perfect supercell, with a search for lower electronic states, in our DFT code (216 atoms): 1,299 s on 8 vCPUs (AMD EPYC).", "RPBE single point of the defect in the perfect supercell, with a search for lower electronic states, in our DFT code (216 atoms): 951 s on 8 vCPUs (AMD EPYC).", "RPBE single point of the host alone in the perfect supercell, with a search for lower electronic states, in our DFT code (216 atoms): 767 s on 8 vCPUs (AMD EPYC)."]}